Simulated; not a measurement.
{"material": "amorphous Si₅₆Mg₃₅Ti₉ oxide", "family": "silicate, aluminate and oxynitride glasses", "design": {"Al": 0, "Mg": 35, "Sr": 0, "La": 0, "Y": 0, "Sc": 0, "Ta": 0, "Ti": 9, "nitrogen": 0}, "nominal_atomic_percent": {"Si": 21.13, "Mg": 13.21, "Ti": 3.4, "O": 62.26}, "method": "One small cell of this glass, which a learned potential quenched from the melt. r²SCAN in the DFT code relaxed the atoms without spin, in a cell whose volume the potential had set, and HSE06 was run on the result. A gap lies between a cell's highest filled and lowest empty levels at Γ, so tail and defect states count. The formation energy is from the elements' crystals and O₂ and N₂ molecules, with no correction. The quench is many orders of magnitude faster than any real melt's, and the glass has no hydrogen or pores, so a deposited film may be denser or lighter. This composition may crystallise or unmix when it is really melted.", "check_against_measurements": "None of these values has been checked against measurements.", "atoms_in_the_cell": {"Mg": 11, "O": 51, "Si": 17, "Ti": 3}, "shows_crystalline_order": false, "formation_energy_ev_per_atom": -2.925, "r2scan_gap_ev": 2.349, "hse06_gap_ev": 3.726, "relaxation": {"converged": true, "steps": 10, "energy_change_ev": -0.186, "largest_force_left_ev_per_angstrom": 0.047}, "structure_from_the_learned_potential": {"cubic_cell_side_angstrom": 10.311, "positions_angstrom": {"Mg": [[9.698, 6.532, 1.015], [0.138, 9.481, 0.591], [3.558, 7.079, 4.591], [2.556, 5.012, 6.663], [7.844, 1.788, 9.485], [6.957, 5.841, 4.384], [5.713, 8.401, 3.028], [4.822, 6.613, 8.815], [4.955, 2.707, 8.861], [3.44, 8.1, 1.39], [7.651, 3.995, 2.2]], "O": [[0.57, 7.606, 10.159], [10.292, 2.48, 4.553], [9.464, 5.04, 8.551], [7.323, 1.781, 5.516], [7.38, 7.367, 3.175], [1.912, 2.709, 0.422], [2.973, 1.925, 8.165], [1.655, 3.7, 2.885], [8.155, 2.19, 2.802], [5.972, 4.743, 2.821], [3.698, 4.398, 1.382], [9.441, 9.572, 7.209], [9.489, 2.316, 8.658], [8.222, 5.304, 0.808], [0.944, 0.129, 9.161], [7.218, 9.022, 6.563], [7.025, 5.982, 8.674], [5.206, 0.16, 6.195], [4.314, 6.753, 2.587], [5.124, 9.143, 1.203], [1.339, 5.305, 0.613], [1.065, 0.955, 6.658], [1.908, 6.651, 5.713], [6.55, 1.102, 1.061], [4.266, 1.129, 10.176], [1.608, 8.774, 7.298], [9.028, 3.921, 6.466], [1.877, 1.098, 3.544], [5.202, 8.156, 4.91], [5.62, 5.824, 0.408], [7.656, 9.855, 2.892], [2.11, 10.205, 1.145], [7.899, 6.843, 5.876], [9.009, 0.583, 0.759], [3.223, 7.038, 10.095], [4.409, 4.69, 7.932], [2.402, 2.85, 5.438], [5.03, 2.756, 6.363], [9.834, 7.169, 6.96], [4.14, 5.21, 5.42], [6.688, 3.528, 9.925], [9.627, 8.22, 2.05], [1.168, 3.6, 7.439], [4.905, 8.042, 7.534], [1.693, 6.218, 8.191], [6.434, 1.548, 8.122], [2.948, 8.89, 3.196], [9.221, 8.705, 4.698], [8.372, 4.513, 3.943], [4.213, 0.86, 2.466], [6.632, 4.814, 6.226]], "Si": [[6.995, 5.114, 10.063], [9.862, 3.623, 7.872], [2.132, 4.026, 1.355], [7.951, 0.846, 1.934], [1.973, 2.241, 6.92], [1.148, 7.267, 6.982], [5.063, 0.445, 1.123], [6.089, 1.485, 6.539], [5.101, 4.401, 6.432], [4.89, 5.41, 1.861], [8.554, 8.48, 3.23], [8.696, 8.366, 6.237], [5.602, 8.858, 6.351], [0.605, 10.028, 7.599], [1.497, 2.564, 4.064], [1.726, 6.551, 9.816], [2.76, 0.083, 2.694]], "Ti": [[8.187, 5.608, 7.194], [8.572, 2.944, 4.749], [2.367, 1.18, 9.902]]}}, "structure_relaxed_by_dft": {"cubic_cell_side_angstrom": 10.311, "positions_angstrom": {"Mg": [[9.635, 6.568, 0.993], [0.122, 9.513, 0.58], [3.56, 7.039, 4.584], [2.616, 5.06, 6.762], [7.925, 1.732, 9.444], [6.914, 5.862, 4.419], [5.75, 8.419, 3.029], [4.886, 6.628, 8.822], [5.058, 2.665, 8.801], [3.461, 8.108, 1.393], [7.659, 3.972, 2.249]], "O": [[0.568, 7.613, 10.178], [0.02, 2.593, 4.598], [9.495, 5.057, 8.555], [7.314, 1.796, 5.533], [7.401, 7.356, 3.193], [1.9, 2.712, 0.417], [2.929, 1.914, 8.142], [1.711, 3.692, 2.875], [8.223, 2.178, 2.807], [5.976, 4.743, 2.825], [3.732, 4.393, 1.358], [9.42, 9.569, 7.251], [9.563, 2.338, 8.674], [8.223, 5.255, 0.826], [0.953, 0.126, 9.139], [7.208, 9.112, 6.47], [7.057, 5.984, 8.682], [5.163, 0.155, 6.182], [4.322, 6.746, 2.569], [5.105, 9.201, 1.262], [1.36, 5.304, 0.617], [1.034, 0.94, 6.63], [1.922, 6.622, 5.727], [6.477, 1.178, 1.179], [4.248, 1.142, 10.169], [1.595, 8.766, 7.259], [8.991, 3.907, 6.512], [1.705, 1.06, 3.457], [5.189, 8.136, 4.893], [5.655, 5.815, 0.4], [7.646, 9.849, 2.901], [2.087, 10.216, 1.086], [7.833, 6.892, 5.932], [8.903, 0.561, 0.708], [3.235, 7.055, 10.094], [4.415, 4.74, 7.952], [2.48, 2.721, 5.382], [5.078, 2.751, 6.55], [9.819, 7.165, 6.946], [4.142, 5.153, 5.431], [6.713, 3.507, 9.848], [9.62, 8.253, 2.046], [1.182, 3.614, 7.338], [4.954, 8.016, 7.518], [1.692, 6.239, 8.203], [6.502, 1.412, 8.137], [2.873, 8.887, 3.148], [9.244, 8.689, 4.703], [8.32, 4.503, 4.005], [4.096, 0.919, 2.469], [6.635, 4.827, 6.241]], "Si": [[7.022, 5.079, 10.05], [9.892, 3.644, 7.882], [2.169, 4.028, 1.342], [7.912, 0.847, 1.951], [1.958, 2.217, 6.862], [1.133, 7.254, 6.968], [5.01, 0.499, 1.175], [6.117, 1.423, 6.563], [5.112, 4.396, 6.473], [4.918, 5.413, 1.849], [8.559, 8.483, 3.244], [8.672, 8.395, 6.235], [5.596, 8.856, 6.324], [0.601, 10.017, 7.583], [1.507, 2.544, 4.043], [1.734, 6.57, 9.823], [2.684, 0.082, 2.655]], "Ti": [[8.192, 5.608, 7.181], [8.572, 2.948, 4.783], [2.37, 1.201, 9.87]]}}, "run_times": ["a learned potential's quench at 7 K/ps in LAMMPS, 4 melts to a run, 4 runs (400 to 403 atoms): 3,190 to 3,964 s each on 4 vCPUs (AMD EPYC).", "a learned potential's quench of 6 small cells in LAMMPS (82 atoms): 230 s on 4 vCPUs (AMD EPYC).", "r²SCAN relaxation, 6 runs (79 to 82 atoms): 28 to 45 s each on 16 vCPUs (AMD EPYC, Intel Xeon).", "r²SCAN single point, 6 runs (79 to 82 atoms): 5 to 14 s each on 16 vCPUs (AMD EPYC, Intel Xeon).", "HSE06 single point, 6 runs (79 to 82 atoms): 14 to 30 s each on 16 vCPUs (AMD EPYC, Intel Xeon)."]}